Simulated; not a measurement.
{"formula": "Fr2MgTe2", "space_group": "Ibam", "property": "Bader charges", "method": {"name": "r²SCAN+rVV10, with Bader's analysis of the density", "program": "our DFT code", "known_error": "In our tests on over 100 crystals, our DFT code's and VASP's mean charges of an element differed by 0.01 e in the median, and by about 0.3 e at most, in perchlorates, where our DFT code's match a calculation with all the electrons."}, "notes": ["A Bader charge is not an oxidation state: in a salt it's usually smaller, and in an alloy it also counts how the atoms share the space.", "Our own script averages the atoms' charges, and gives any maximum of the density on a bond between two like atoms of a non-metal or metalloid to those atoms.", "The values leave out spin–orbit coupling.", "The remaining notes are on the crystal's structure and ground state.", "Nearly all the compounds of Fr from which the hull is built are copies of like elements' compounds, so a missing competing phase is likelier than usual.", "The gap in r²SCAN+rVV10 is typically 20 to 30% too narrow, by our tests."], "structure": {"cell": {"a": 8.09, "b": 15.538, "c": 7.296}, "sites": [["Fr", "8j", 0.1646, 0.3524, 0], ["Mg", "4a", 0, 0, 0.25], ["Te", "8j", 0.1836, 0.0999, 0]], "relaxed_in": "r²SCAN+rVV10", "starting_structure": "a guess, made by putting other elements into another crystal's structure, with its cell estimated from like compounds, by learned potentials and a fit to DFT's volumes"}, "values": {"mean_charges_e": {"Fr": 0.76, "Mg": 1.59, "Te": -1.56}, "mean_basin_volumes_Å3": {"Fr": 47.9, "Mg": 7.4, "Te": 61.1}}, "ground_state": {"method": "r²SCAN+rVV10", "program": "our DFT code", "energy_above_hull_meV_per_atom": 0, "magnetic_order": "none"}, "run_times": {"this_property": ["Our DFT code, r²SCAN+rVV10 single point with Bader charges (10 atoms, 96 k-points): 97 s on 4 vCPUs (Intel Xeon)."]}}